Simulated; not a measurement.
{"formula": "Zr2AsSe6", "space_group": "C2/m", "property": "plasma frequency and Fermi velocity", "method": {"name": "r²SCAN+rVV10", "program": "The DFT code and BoltzTraP2 26.3.1", "known_error": "In our tests on 28 metals, its plasma frequencies missed the measured ones by 13% in the median and were mostly too high, most of all in the magnets Fe and FeSn, at 1.7 and 2.6 times the measured."}, "notes": ["BoltzTraP2 interpolated the bands from 2018 irreducible k-points. The sums over the Fermi surface are at 300 K, without spin–orbit coupling. The plasma frequency is Drude's, unscreened. All electrons are taken to have one mean free path λ, which isn't calculated. Correlations that make electrons heavier are left out."], "values": {"plasma_frequency_eV": 1.87, "rms_fermi_velocity_1e5_m_per_s": 2.79, "resistivity_times_mean_free_path_1e-16_ohm_m2": 42.8, "lowest_plasma_frequency_eV": 1.19, "highest_plasma_frequency_eV": 2.52, "resistivity_times_mean_free_path_along_best_axis_1e-16_ohm_m2": 25.8, "resistivity_times_mean_free_path_along_worst_axis_1e-16_ohm_m2": 86.1}, "structure": {"cell": {"a": 16.984, "b": 3.701, "c": 7.485, "beta": 103.37}, "sites": [["Zr", "4i", 0.3335, 0, 0.6618], ["As", "2a", 0, 0, 0], ["Se", "4i", 0.1606, 0, 0.0793], ["Se", "4i", 0.1705, 0, 0.6007], ["Se", "4i", 0.4969, 0, 0.7455]], "relaxed_in": "r²SCAN+rVV10", "starting_structure": "a guess, made by putting other elements into a known structure and scaling its cell"}, "ground_state": {"method": "r²SCAN+rVV10", "program": "dft", "energy_above_hull_meV_per_atom": 108, "magnetic_order": "none"}, "notes_on_the_results": {"notes": ["The plasma frequency is 2.52 eV along b, 1.66 at 32° from [101] and 1.19 at 11° from [10−1], with a root mean square of 1.87. On their own k-mesh, these sums have 0.44 states per eV and atom at the Fermi level.", "The resistivity times λ is 25.8 × 10⁻¹⁶ Ω m² along b, 50.5 at 31° from [101] and 86.1 at 12° from [10−1], with a harmonic mean of 42.8."]}, "run_times": {"this_property": ["r²SCAN+rVV10 single point with band energies, 8 runs (9 atoms, 240 k-points): from 10 s (bands at 112 k-points) to 32 s (bands at 1,009 k-points) on 16 vCPUs (AMD EPYC), summing to 2.6 min.", "BoltzTraP2, band interpolation and Boltzmann transport, 4 runs (9 atoms): from 3 s (4 bands, 112 irreducible k-points) to 24 s (5 bands, 2,018 irreducible k-points) on 4 vCPUs (AMD EPYC), summing to 35 s.", "Together these used 44 vCPU-minutes."]}}